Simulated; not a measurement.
{"series": "Pairs of C on a site of O with a defect on a site of In in bixbyite In2O3, at the charge +3", "what_changes": "the partner", "about": "These values are gathered from the members' own records, and the series may have further members that aren't given here. A pair of members is compared in the methods that have both. The methods disagree on it if two put it in opposite orders, each by more than any stated margin, and it's otherwise too close to tell if one is within that margin. Signs are counted likewise. A percentage is null where the mean size is within the margin. Agreement between methods doesn't show that they're right.", "quantities": [{"quantity": "the relaxation volume with the Fermi level tied to the conduction band's edge, in Å³", "methods_and_checks": ["Plane-wave PAW DFT, from supercells' stresses, with each method on its own lattice. Against measurements, and as a share of their mean size, HSE06 missed the volumes of 12 dopants in Si, Ge, GaAs and diamond by 20% on average, the pressure shifts of 16 levels in Si, Ge, GaAs and InP by 19%, and the traceless dipoles of 6 defects in Si and diamond by 26%, with every clear sign right. Most of those levels' shifts are largely the band's own. No other host was checked, and so no oxide or nitride."], "members": [{"member": "Ga on a site of In", "HSE06": 33.7, "DD-r²SCAN": 29.9, "r²SCAN": 34.0}, {"member": "Ge on a site of In", "note": "This volume probably depends on the supercell."}, {"member": "Mo on a site of In", "note": "This volume probably depends on the supercell.", "HSE06": 23.0, "DD-r²SCAN": 21.8, "r²SCAN": 21.0}, {"member": "W on a site of In", "note": "This volume probably depends on the supercell.", "HSE06": 22.1, "DD-r²SCAN": 21.1, "r²SCAN": 20.8}, {"member": "Zn on a site of In", "HSE06": 30.4, "DD-r²SCAN": 28.5}]}]}